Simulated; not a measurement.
{"what": "Reduction of Ge(IV) with 3 × fluoride, at a net charge of −2, to Ge(II), with a proton for each electron", "ligand": {"name": "fluoride", "as_a_neutral_molecule": "HF", "SMILES_without_its_movable_protons,_and_with_its_donors_numbered": "[F-:1]"}, "about": "An equilibrium in water at 25 °C and infinite dilution, of the sort that decides what wet etches, cleans and polishes dissolve and keep in solution. A complex here has one central atom, and is given in its lowest form found, with whatever number of bound waters that has. Ions and ligands are crossed to fill series, so many of these species would really precipitate, polymerise or react further, or form too slowly to be seen, and none of that is considered.", "series": ["Reduction of M(IV) with 3 × fluoride, at a net charge of −2, to M(II), with a proton for each electron", "Reduction of Ge(IV) with 3 × L, at a net charge of −2, to Ge(II), with a proton for each electron", "Reduction of Ge(IV) with n × fluoride, at a net charge of −2, to Ge(II), with a proton for each electron", "Reduction of Ge(IV) with 3 × fluoride, at a net charge of q, to Ge(II), with a proton for each electron"], "method": "The learned potential OrbMol-v2, with a cheap continuum and corrections from DFT, searched the number of bound waters, the donors, the protons' places, the shape and the conformation. The lowest forms were then relaxed in B3LYP-D4 by PySCF, in C-PCM water with SMD's radii, with def2-SVP on H to F, def2-TZVP on heavier atoms (less the main groups' f functions), and diffuse functions on N, chalcogens and halogens.", "no_result": "No stable form of Ge(II) with 3 × fluoride, at a net charge of −2, was found. As DFT relaxed it: in 9 attempts, a ligand came off the centre. That doesn't show that there is none.", "run_times": ["a search by a learned potential (OrbMol-v2, with a cheap continuum), with single points by B3LYP-D4 in C-PCM water in PySCF, 2 runs (3 to 10 atoms): 18 to 77 s each on 8 vCPUs (AMD EPYC).", "relaxation of the likeliest forms by B3LYP-D4 in C-PCM water, in PySCF, 3 runs (3 to 10 atoms): 17 to 335 s each on 4 vCPUs (AMD EPYC).", "a search by a learned potential (OrbMol-v2, with a cheap continuum), with single points and forces by B3LYP-D4 in C-PCM water in PySCF, 2 runs (9 to 10 atoms): 88 to 106 s each on 8 vCPUs (AMD EPYC).", "vibrations by B3LYP-D4 in C-PCM water, in PySCF, 3 runs (2 to 10 atoms): 5 to 225 s each on 4 vCPUs (AMD EPYC, Intel Xeon).", "def2-TZVPD single points in PySCF, in four functionals in SMD water, and in ωB97M-V also in C-PCM and a vacuum, 6 runs (2 to 10 atoms): 5 to 194 s each on 4 vCPUs (AMD EPYC).", "a search of outer waters by a learned potential (OrbMol-v2, with a cheap continuum) (46 atoms): 721 s on 32 vCPUs (AMD EPYC).", "relaxation with outer waters by B3LYP-D4 in C-PCM water, in PySCF (46 atoms): 428 s on 16 vCPUs (Intel Xeon).", "vibrations with outer waters by B3LYP-D4 in C-PCM water, in PySCF, 2 runs (46 atoms): 943 to 1,350 s each on 32 vCPUs (AMD EPYC).", "def2-TZVPD single points in PySCF, in three functionals in SMD water (46 atoms): 831 s on 16 vCPUs (Intel Xeon).", "relaxation by B3LYP-D4 in C-PCM water, in PySCF (2 atoms): 17 s on 4 vCPUs (AMD EPYC)."]}